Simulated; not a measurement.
{"material": "R-3 MgTiO₃(10-14) on F-43m BN(110)", "family": "junctions of semiconductors and insulators", "design": {"substrate": "BN F-43m", "film": "MgTiO3", "fit": 1}, "method": "One abrupt interface between two stoichiometric slabs in vacuum, at 0 K, with the film strained to the substrate. Indices are on the axes of each space group's standard setting. Each crystal was relaxed beforehand in r²SCAN+rVV10 in VASP. The learned potential PET-MAD ranked its faces and endings, and with D3 chose the arrangement, and but for magnetic metals and some other magnets set the film's thinning and inner displacements and each slab's far face, which DFT holds as they are. r²SCAN+rVV10 in our DFT code (PAW, 480 eV, dipole correction) relaxed up to 6 Å on each side of the interface, and the same atoms of each slab alone, for up to three pairs of endings. The values are those of the pair with the highest work of separation less the cost of its two cuts, which is the potential's less what the bare slabs gain in DFT. Band edges are those of the unstrained bulk crystals in HSE06, plus any spin–orbit shift from r²SCAN in VASP, lined up by the atoms' potentials in each slab's middle, and followed to the interface along any field there.", "check_against_measurements": {"summary": "The valence offsets were compared with published measurements on 103 pairs, whatever face was measured, and the conduction offsets on 40, many of them derived from measured gaps. They were 0.91 and 0.93 eV off (root mean square). Half of the valence offsets were within 0.38 eV, but 19 missed by over 1 eV, and the worst by 3.9 eV. Sorted afterwards, those with a face that is said to be made neutral by a partly filled plane, or with a warning of a field, did no better than predicting no change, and those with a gap of over 6 eV were about 1.2 eV off. The work and the dipole are unchecked. About a fifth of the library was added after this comparison: most of its magnets, ordered alloys and semimetals, every crystal of over 24 atoms, and those with Pr, Nd or a noble gas.", "properties": {"valence offset": {"bar": "missed, with a mean error in a change of 0.92 eV, against a bar of 0.35 and 1.76 for predicting no change", "least_change_taken_as_resolved": "0.95 eV"}, "conduction offset": {"bar": "missed, with a mean error in a change of 0.70 eV, against a bar of 0.35 and 1.42 for predicting no change", "least_change_taken_as_resolved": "0.95 eV"}}}, "known_limit": "Our DFT code often warns that a k-mesh, which is shifted off Γ, lacks the crystal's symmetry. For 107 bulk crystals with that warning, the HSE06 gaps were within 0.1 eV of VASP's. Its effect on the slabs is untested.", "warnings": ["Nothing tests how far the two crystals would react in time, or whether this interface could be grown. Other faces, endings or oxygen contents can give very different values."], "caution": "Some of these results are doubtful; see the notes after them.", "substrate": {"formula": "BN", "space_group": "F-43m", "lattice_lengths_A": [3.611, 3.611, 3.611], "face": "(110)", "cells_in_the_ending": 1, "outer_planes_before_relaxing": "BN, BN at 1.3 Å, BN at 2.6 Å", "on_the_relaxed_bare_face": "each element's outermost atom lies at a depth of 0.0 Å for N and 0.2 Å for B", "hse06_gap_eV": 5.79, "r2scan_rvv10_gap_without_spin_orbit_coupling_eV": 4.96, "spin_orbit_coupling_included": false, "bare_ionisation_energy_eV": 7.95, "bare_electron_affinity_eV": 2.16}, "film": {"formula": "MgTiO3", "space_group": "R-3", "lattice_lengths_A": [5.045, 5.045, 13.805], "face": "(10-14)", "cells_in_the_ending": 1, "outer_planes_before_relaxing": "O, O₂ at 0.7 Å, MgTi at 1.1 Å, MgTi at 1.5 Å (the cut goes through a plane of O₂, and leaves it partly filled, with O)", "on_the_relaxed_bare_face": "each element's outermost atom lies at a depth of 0.0 Å for O, 1.0 Å for Ti and 1.1 Å for Mg", "note": "The lattice lengths are the unstrained crystal's, and the bare levels the strained film's.", "hse06_gap_eV": 5.27, "r2scan_rvv10_gap_without_spin_orbit_coupling_eV": 4.02, "spin_orbit_coupling_included": false, "bare_ionisation_energy_eV": 8.47, "bare_electron_affinity_eV": 3.2}, "fit": "1 cell of MgTiO₃(10-14) on 4 of BN(110), with [1-210] along [1-10], in 36.9 Å² and 158 atoms; the film is strained by +1.2% and −2.7% in the plane and +0.9% along its normal", "values": {"valence_offset_eV": -2.56, "conduction_offset_eV": -3.09, "work_of_separation_J_per_m2": 1.7, "shortest_distance_across_A": 1.48, "interface_dipole_eV": -2.05, "alignment": "staggered (type II), with the lower conduction edge in MgTiO₃ and the higher valence edge in BN"}, "standard_errors": {}, "definitions": {"valence_offset_eV": "The film's valence edge less the substrate's.", "conduction_offset_eV": "The film's conduction edge less the substrate's.", "work_of_separation_J_per_m2": "The energy to part the interface into two relaxed slabs, with the film still strained.", "shortest_distance_across_A": "The shortest distance between an atom of the substrate and one of the film.", "interface_dipole_eV": "How far joining raises the film's levels against the substrate's, from where a common vacuum level puts them."}, "search": ["the learned potential PET-MAD, with D3's dispersion, relaxed 32 placings, and has a work of separation of 1.84 J/m² for this one", "BN ends, before relaxing and in one cell of its face, in BN, BN at 1.3 Å, BN at 2.6 Å", "MgTiO₃ ends, before relaxing and in one cell of its face, in O, O₂ at 0.7 Å, MgTi at 1.1 Å, MgTi at 1.5 Å (the cut goes through a plane of O₂, and leaves it partly filled, with O)"], "other_endings": [], "bonding": "shortest distance across 1.48 Å (O–B, the film's atom first); contacts within 1.17 times their covalent radii and 0.7 Å of both atoms' shortest: O–B 8.1 per nm² at 1.48–1.61 Å, Ti–N 2.7 per nm² at 2.02 Å, Mg–N 2.7 per nm² at 2.08 Å", "structure": {"cell_A": [[5.106, 0.0, 0.0], [0.0, 7.221, 0.0], [0.0, 0.0, 46.08]], "symbols": "B N B N B N B N B N B N B N B N B N B N B N B N B N B N B N B N B N B N B N B N B N B N B N B N B N B N B N B N B N B N B N B N B N B N B N B N B N B N B N B N B N B N B N B N O O O Mg Ti Ti Mg O O O O O O Mg Ti Ti Mg O O O O O O Mg Ti Ti Mg O O O O O O Mg Ti Ti Mg O O O O O O Mg Ti Ti Mg O O O O O O Mg Ti Ti Mg O O O O O O Mg Ti Ti Mg O O O", "substrate_atoms": 88, "positions_from_the_learned_potential_A": [[5.11, 3.42, 6.99], [1.28, 2.76, 6.77], [1.28, 1.8, 7.99], [5.11, 0.92, 8.01], [0.0, 7.22, 9.34], [1.28, 2.71, 9.32], [1.28, 1.81, 10.59], [0.0, 0.9, 10.59], [0.0, 3.61, 11.86], [1.28, 2.71, 11.86], [1.28, 1.81, 13.14], [0.0, 0.9, 13.14], [0.0, 0.0, 14.42], [1.28, 2.71, 14.42], [1.28, 1.81, 15.69], [0.0, 0.9, 15.69], [5.1, 7.21, 16.97], [1.28, 2.71, 16.95], [1.27, 1.78, 18.21], [0.0, 0.91, 18.24], [0.03, 0.01, 19.52], [1.28, 2.66, 19.42], [5.11, 7.03, 6.99], [1.28, 6.38, 6.77], [1.28, 5.41, 7.99], [5.11, 4.53, 8.01], [0.0, 3.61, 9.34], [1.28, 6.32, 9.32], [1.28, 5.42, 10.59], [0.0, 4.51, 10.59], [0.0, 7.22, 11.86], [1.28, 6.32, 11.86], [1.28, 5.42, 13.14], [0.0, 4.51, 13.14], [0.0, 3.61, 14.42], [1.28, 6.32, 14.42], [1.28, 5.42, 15.69], [0.0, 4.51, 15.69], [5.1, 3.62, 16.97], [1.27, 6.31, 16.96], [1.28, 5.4, 18.27], [5.1, 4.53, 18.27], [5.06, 3.49, 19.46], [1.3, 6.37, 19.49], [2.55, 3.42, 6.99], [3.83, 2.76, 6.77], [3.83, 1.8, 7.99], [2.55, 0.92, 8.01], [2.55, 7.22, 9.34], [3.83, 2.71, 9.32], [3.83, 1.81, 10.59], [2.55, 0.9, 10.59], [2.55, 3.61, 11.86], [3.83, 2.71, 11.86], [3.83, 1.81, 13.14], [2.55, 0.9, 13.14], [2.55, 0.0, 14.42], [3.83, 2.71, 14.42], [3.83, 1.81, 15.69], [2.55, 0.9, 15.69], [2.55, 7.2, 16.93], [3.83, 2.71, 16.95], [3.83, 1.8, 18.25], [2.55, 0.9, 18.21], [2.57, 7.04, 19.24], [3.8, 2.69, 19.43], [2.55, 7.03, 6.99], [3.83, 6.38, 6.77], [3.83, 5.41, 7.99], [2.55, 4.53, 8.01], [2.55, 3.61, 9.34], [3.83, 6.32, 9.32], [3.83, 5.42, 10.59], [2.55, 4.51, 10.59], [2.55, 7.22, 11.86], [3.83, 6.32, 11.86], [3.83, 5.42, 13.14], [2.55, 4.51, 13.14], [2.55, 3.61, 14.42], [3.83, 6.32, 14.42], [3.83, 5.42, 15.69], [2.55, 4.51, 15.69], [2.56, 3.62, 16.97], [3.83, 6.31, 16.97], [3.83, 5.42, 18.3], [2.55, 4.53, 18.27], [2.56, 3.51, 19.48], [3.84, 6.42, 19.55], [5.1, 1.19, 39.31], [4.21, 3.8, 38.65], [2.74, 0.19, 38.68], [3.67, 5.73, 38.18], [3.73, 2.04, 38.33], [1.11, 0.64, 38.02], [0.89, 4.12, 37.75], [1.91, 2.44, 37.7], [0.42, 6.1, 37.61], [4.6, 1.55, 36.81], [2.59, 5.03, 36.64], [1.77, 0.42, 35.93], [0.18, 4.11, 35.85], [1.06, 2.31, 35.58], [1.05, 5.99, 35.59], [3.59, 4.5, 35.16], [3.59, 0.91, 35.16], [4.46, 6.34, 34.87], [2.87, 2.83, 34.81], [2.04, 5.43, 34.1], [0.04, 1.72, 33.92], [4.31, 4.3, 33.19], [2.73, 0.81, 33.17], [3.59, 6.24, 32.85], [3.58, 2.64, 32.83], [1.04, 1.17, 32.44], [1.02, 4.8, 32.43], [1.89, 3.0, 32.11], [0.31, 6.73, 32.09], [4.58, 2.09, 31.36], [2.59, 5.61, 31.19], [1.75, 0.97, 30.46], [0.18, 4.7, 30.44], [1.04, 2.9, 30.12], [1.03, 6.52, 30.1], [3.59, 5.06, 29.71], [3.58, 1.46, 29.7], [4.44, 6.89, 29.37], [2.87, 3.4, 29.36], [2.03, 5.98, 28.63], [0.04, 2.28, 28.45], [4.31, 4.85, 27.73], [2.73, 1.36, 27.71], [3.59, 6.79, 27.39], [3.58, 3.19, 27.37], [1.04, 1.73, 26.98], [1.02, 5.35, 26.97], [1.89, 3.56, 26.64], [0.31, 0.06, 26.63], [4.6, 2.65, 25.89], [2.56, 6.2, 25.7], [1.76, 1.52, 24.97], [0.19, 5.22, 24.98], [1.06, 3.43, 24.67], [1.06, 7.08, 24.61], [3.64, 5.64, 24.29], [3.59, 2.0, 24.29], [4.43, 0.25, 23.97], [2.89, 3.93, 23.87], [1.97, 6.52, 23.07], [0.08, 2.74, 22.97], [4.31, 5.52, 22.45], [2.73, 1.9, 22.18], [3.64, 0.12, 21.97], [3.73, 3.76, 22.08], [1.1, 2.26, 21.4], [1.01, 5.65, 21.43], [2.44, 4.18, 20.86], [0.18, 0.68, 20.93], [0.06, 4.0, 20.83]], "relaxed_positions_A": [[5.11, 3.42, 6.99], [1.28, 2.76, 6.77], [1.28, 1.8, 7.99], [5.11, 0.92, 8.01], [0.0, 7.22, 9.34], [1.28, 2.71, 9.32], [1.28, 1.81, 10.59], [0.0, 0.9, 10.59], [0.0, 3.61, 11.86], [1.28, 2.71, 11.86], [1.28, 1.81, 13.14], [0.0, 0.9, 13.14], [0.0, 0.0, 14.42], [1.28, 2.71, 14.42], [1.28, 1.81, 15.69], [0.0, 0.9, 15.69], [5.11, 7.22, 16.97], [1.28, 2.71, 16.97], [1.27, 1.78, 18.23], [0.01, 0.91, 18.25], [0.04, -0.0, 19.51], [1.28, 2.67, 19.44], [5.11, 7.03, 6.99], [1.28, 6.38, 6.77], [1.28, 5.41, 7.99], [5.11, 4.53, 8.01], [0.0, 3.61, 9.34], [1.28, 6.32, 9.32], [1.28, 5.42, 10.59], [0.0, 4.51, 10.59], [0.0, 7.22, 11.86], [1.28, 6.32, 11.86], [1.28, 5.42, 13.14], [0.0, 4.51, 13.14], [0.0, 3.61, 14.42], [1.28, 6.32, 14.42], [1.28, 5.42, 15.69], [0.0, 4.51, 15.69], [5.1, 3.61, 16.97], [1.27, 6.3, 16.96], [1.28, 5.4, 18.27], [5.1, 4.53, 18.28], [5.07, 3.5, 19.47], [1.31, 6.37, 19.5], [2.55, 3.42, 6.99], [3.83, 2.76, 6.77], [3.83, 1.8, 7.99], [2.55, 0.92, 8.01], [2.55, 7.22, 9.34], [3.83, 2.71, 9.32], [3.83, 1.81, 10.59], [2.55, 0.9, 10.59], [2.55, 3.61, 11.86], [3.83, 2.71, 11.86], [3.83, 1.81, 13.14], [2.55, 0.9, 13.14], [2.55, 0.0, 14.42], [3.83, 2.71, 14.42], [3.83, 1.81, 15.69], [2.55, 0.9, 15.69], [2.55, 7.2, 16.94], [3.83, 2.71, 16.96], [3.83, 1.8, 18.26], [2.56, 0.9, 18.22], [2.58, 7.06, 19.25], [3.81, 2.69, 19.46], [2.55, 7.03, 6.99], [3.83, 6.38, 6.77], [3.83, 5.41, 7.99], [2.55, 4.53, 8.01], [2.55, 3.61, 9.34], [3.83, 6.32, 9.32], [3.83, 5.42, 10.59], [2.55, 4.51, 10.59], [2.55, 7.22, 11.86], [3.83, 6.32, 11.86], [3.83, 5.42, 13.14], [2.55, 4.51, 13.14], [2.55, 3.61, 14.42], [3.83, 6.32, 14.42], [3.83, 5.42, 15.69], [2.55, 4.51, 15.69], [2.56, 3.61, 16.97], [3.83, 6.31, 16.99], [3.83, 5.41, 18.31], [2.55, 4.52, 18.28], [2.56, 3.52, 19.49], [3.84, 6.44, 19.59], [5.1, 1.18, 39.32], [4.21, 3.78, 38.66], [2.75, 0.17, 38.69], [3.67, 5.71, 38.19], [3.73, 2.03, 38.34], [1.11, 0.62, 38.03], [0.89, 4.11, 37.77], [1.91, 2.43, 37.71], [0.42, 6.08, 37.63], [4.6, 1.54, 36.82], [2.59, 5.01, 36.65], [1.77, 0.4, 35.94], [0.18, 4.09, 35.86], [1.06, 2.29, 35.59], [1.05, 5.97, 35.6], [3.59, 4.48, 35.17], [3.59, 0.9, 35.17], [4.46, 6.33, 34.88], [2.87, 2.82, 34.83], [2.04, 5.41, 34.11], [0.04, 1.71, 33.93], [4.31, 4.29, 33.2], [2.73, 0.8, 33.19], [3.6, 6.22, 32.86], [3.58, 2.62, 32.85], [1.04, 1.16, 32.46], [1.03, 4.78, 32.44], [1.89, 2.99, 32.12], [0.32, 6.72, 32.1], [4.58, 2.08, 31.37], [2.59, 5.59, 31.2], [1.76, 0.95, 30.47], [0.18, 4.68, 30.45], [1.04, 2.89, 30.13], [1.03, 6.51, 30.11], [3.59, 5.05, 29.73], [3.58, 1.45, 29.71], [4.44, 6.87, 29.39], [2.87, 3.38, 29.37], [2.03, 5.96, 28.64], [0.04, 2.26, 28.47], [4.31, 4.84, 27.74], [2.73, 1.35, 27.72], [3.6, 6.77, 27.4], [3.58, 3.17, 27.38], [1.04, 1.71, 26.99], [1.03, 5.33, 26.98], [1.89, 3.54, 26.66], [0.32, 0.05, 26.64], [4.59, 2.63, 25.92], [2.57, 6.18, 25.72], [1.76, 1.51, 25.0], [0.19, 5.2, 25.01], [1.06, 3.42, 24.66], [1.07, 7.06, 24.62], [3.65, 5.61, 24.29], [3.59, 1.98, 24.28], [4.44, 0.23, 23.99], [2.89, 3.91, 23.88], [1.98, 6.51, 23.09], [0.09, 2.72, 22.98], [4.32, 5.49, 22.48], [2.73, 1.87, 22.19], [3.67, 0.09, 21.95], [3.74, 3.73, 22.05], [1.1, 2.25, 21.4], [1.02, 5.66, 21.43], [2.46, 4.2, 20.87], [0.22, 0.68, 20.96], [0.08, 4.01, 20.85]], "largest_force_eV_per_A": 0.241}, "notes_on_the_results": {"warnings": ["MgTiO₃'s bare levels, and so the dipole, are those of its partly filled plane, and may be far from a real surface's. So may the line-up, where the crystals hardly bond."]}, "run_times": ["structure search with the learned potential PET-MAD and D3 (158 atoms): 610 s on 16 vCPUs (AMD EPYC).", "r²SCAN+rVV10 potentials and edges of a bulk crystal in our DFT code, 2 runs (2 to 10 atoms): 5 s each on 16 vCPUs (AMD EPYC).", "HSE06 band edges of a bulk crystal in our DFT code, 2 runs (2 to 10 atoms): 6 to 7 s each on 16 vCPUs (AMD EPYC).", "r²SCAN+rVV10 relaxation of a slab in our DFT code, 3 runs (70 to 158 atoms): 39 to 828 s each on 16 vCPUs (AMD EPYC, Intel Xeon).", "r²SCAN+rVV10 single point of a slab in our DFT code, 3 runs (70 to 158 atoms): 30 to 95 s each on 16 vCPUs (AMD EPYC)."]}